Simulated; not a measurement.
{"formula": "Ca3Ga2", "space_group": "C2/c", "property": "plasma frequency and Fermi velocity", "method": {"name": "r²SCAN", "program": "The DFT code and BoltzTraP2 26.3.1", "known_error": "In our tests on 28 metals, its plasma frequencies missed the measured ones by 13% in the median and were mostly too high, most of all in the magnets Fe and FeSn, at 1.7 and 2.6 times the measured."}, "notes": ["BoltzTraP2 interpolated the bands from 604 irreducible k-points. The sums over the Fermi surface are at 300 K, without spin–orbit coupling. The plasma frequency is Drude's, unscreened. All electrons are taken to have one mean free path λ, which isn't calculated. Correlations that make electrons heavier are left out."], "values": {"plasma_frequency_eV": 2.69, "rms_fermi_velocity_1e5_m_per_s": 3.58, "resistivity_times_mean_free_path_1e-16_ohm_m2": 26.6, "lowest_plasma_frequency_eV": 2.48, "highest_plasma_frequency_eV": 2.94, "resistivity_times_mean_free_path_along_best_axis_1e-16_ohm_m2": 24.4, "resistivity_times_mean_free_path_along_worst_axis_1e-16_ohm_m2": 29.8}, "structure": {"cell": {"a": 8.422, "b": 8.211, "c": 8.307, "beta": 109.15}, "sites": [["Ca", "4e", 0, 0.1784, 0.25], ["Ca", "8f", 0.205, 0.457, 0.9705], ["Ga", "8f", 0.0933, 0.2112, 0.6574]], "relaxed_in": "r²SCAN", "starting_structure": "a guess, made by putting other elements into another crystal's structure, and relaxing or resizing it with learned potentials"}, "ground_state": {"method": "r²SCAN", "program": "dft", "energy_above_hull_meV_per_atom": 9, "magnetic_order": "none"}, "notes_on_the_results": {"notes": ["The plasma frequency is 2.94 eV at 15° from [101], 2.63 along b and 2.48 at 14° from [10−1], with a root mean square of 2.69. On their own k-mesh, these sums have 0.59 states per eV and atom at the Fermi level.", "The resistivity times λ is 24.4 × 10⁻¹⁶ Ω m² along [101], 26.1 along b and 29.8 along [10−1], with a harmonic mean of 26.6."]}, "run_times": {"this_property": ["r²SCAN single point with band energies, 5 runs (10 atoms, 192 k-points): from 12 s (bands at 86 k-points) to 18 s (bands at 604 k-points) on 16 vCPUs (AMD EPYC), summing to 75 s.", "BoltzTraP2, band interpolation and Boltzmann transport, 3 runs (10 atoms, 5 bands): from 3 s (86 irreducible k-points) to 3 s (604 irreducible k-points) on 4 vCPUs (AMD EPYC), summing to 9 s.", "Together these used 21 vCPU-minutes."]}}